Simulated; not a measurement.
{"formula": "FrBrF4", "space_group": "Immm", "property": "orbital make-up of the electronic states", "method": {"name": "r²SCAN, with Löwdin's projections of the states", "program": "our DFT code", "known_error": "In our tests on 61 crystals, our DFT code and VASP agreed within 0.05 eV on a centre and 1 point on a share nine times in ten, but another choice of orbitals often changes a share by 10 to 60% of itself, and typically moves a centre by 0.1 eV, or by 0.3 for an early metal's d and 0.7 for a metal's p."}, "notes": ["Our DFT code projects the states on free atoms' orbitals, made orthogonal by Löwdin's method, and our own script averages over energy, so counts and shares are approximate.", "A shell's centre is the mean energy of the middle 80% of its filled states, over all its element's atoms, and its marks are the means around their 10% and 90% points. Its count includes its share of the bonds, so a formally empty shell has one too.", "What a shell has below the lowest energy that is counted, as in the 2s bands of N, O and F, is left out, so its count can be short.", "Energies are from the valence-band top, and states are counted down to −12 eV. A shell may have gaps between its marks, so its centre is a mean and needn't be a level. Weight in a distant band can pull a mark far out, and the centre too.", "The shares of the highest filled and the lowest empty state are means over any states that are degenerate with them. Those within 0.3 eV can differ, since a flatter band nearby can outweigh that state.", "The rest of the states lies in shells that aren't named, such as most elements' outer s, or in no orbital, as between the atoms. Most metals' empty p shells aren't projected on, so their neighbours' counts and shares take in part of that weight.", "These states are calculated without spin–orbit coupling, which would split Br 4p.", "The remaining notes are on the crystal's structure and ground state.", "Nearly all the compounds of Fr from which the hull is built are copies of like elements' compounds, so a missing competing phase is likelier than usual.", "The gap of a halide in r²SCAN is typically 25 to 35% too narrow, by our tests."], "structure": {"cell": {"a": 5.644, "b": 7.032, "c": 12.489}, "sites": [["Fr", "4i", 0, 0, 0.2171], ["Br", "2b", 0, 0.5, 0.5], ["Br", "2d", 0.5, 0, 0.5], ["F", "4g", 0, 0.2288, 0], ["F", "4j", 0.5, 0, 0.3459], ["F", "8l", 0, 0.3108, 0.3898]], "relaxed_in": "r²SCAN", "starting_structure": "a guess, made by putting other elements into another crystal's structure, with its cell estimated from like compounds, by learned potentials and a fit to DFT's volumes"}, "values": {"filled_shells": {"Br 4p": {"electrons_per_atom": 3.3, "centre_eV": -4.07, "lower_mark_eV": -6.7, "upper_mark_eV": -0.2}, "F 2p": {"electrons_per_atom": 5.5, "centre_eV": -3.02, "lower_mark_eV": -5.9, "upper_mark_eV": -1.6}}, "shares_within_0.3_eV_of_the_valence_band_top_percent": {"Br 4p": 54, "F 2p": 45, "the rest": 1}, "shares_within_0.3_eV_of_the_conduction_band_bottom_percent": {"Br 4p": 56, "F 2p": 36, "the rest": 8}, "shares_of_the_highest_filled_state_percent": {"Br 4p": 53, "F 2p": 45, "the rest": 1}, "shares_of_the_lowest_empty_state_percent": {"Br 4p": 49, "F 2p": 32, "the rest": 19}}, "ground_state": {"method": "r²SCAN", "program": "our DFT code", "energy_above_hull_meV_per_atom": 0, "magnetic_order": "none"}, "run_times": {"this_property": ["Our DFT code, r²SCAN single point with density of states (12 atoms, 5×5×5 k-mesh, 11×11×11 k-mesh for the density of states): 28 s on 16 vCPUs (Intel Xeon)."]}}